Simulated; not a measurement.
{"formula": "GaCr3TiSe8", "space_group": "R3m", "property": "magnetic ground state among collinear orders", "method": {"name": "r²SCAN", "program": "dft", "known_error": "On insulators without a U in our tests, it told rightly whether a magnet has a net moment or is an antiferromagnet in 124 of 135, missed measured ordered moments by 0.4 μB on average, and gave an order to 9 of 22 that really have none. Its competing phases and elements may have used one too. Put on one zero, their energies agreed within 0.13 meV per atom in nine of ten, but about one magnetic run in fifty ended in another state."}, "notes": ["The moments are spins alone, and a site's is that within a sphere whose radius is about 0.4 of its atom's shortest bond.", "A label such as Se1 counts that element's sites, in the structure's order."], "caution": "Some of these results are doubtful; see the notes after them.", "values": {"magnetic_order": "antiferromagnetic", "kind_of_order_is_decided_in_this_method": false, "net_moment_μB_per_formula_unit": 0.0, "site_moments_μB": {"Cr": [2.86, -2.86], "Ti": [0.18, -0.18], "Se1": [0.13, -0.13], "Se2": [0.05, -0.05], "Se3": [0.05, -0.05], "Se4": [0.08, -0.08]}, "list_of_orders": [{"order": "the ground state's order (spins opposed in none of the Cr–Cr pairs at 3.53 Å, none at 3.88 Å and all at 6.35 Å)", "energy_meV_per_magnetic_atom": -0.2}, {"order": "parallel spins", "energy_meV_per_magnetic_atom": 0}, {"order": "spins opposed in none of the Cr–Cr pairs at 3.53 Å, 2/3 at 3.88 Å and 2/3 at 6.35 Å", "energy_meV_per_magnetic_atom": 4.1}, {"order": "spins opposed in none of the Cr–Cr pairs at 3.53 Å, 2/3 at 3.88 Å and 1/3 at 6.35 Å", "energy_meV_per_magnetic_atom": 4.5}]}, "structure": {"cell": {"a": 7.411, "c": 17.917}, "sites": [["Ga", "3a", 0, 0, 0], ["Cr", "9b", 0.1587, 0.8413, 0.4576], ["Ti", "3a", 0, 0, 0.6002], ["Se", "3a", 0, 0, 0.3786], ["Se", "3a", 0, 0, 0.8647], ["Se", "9b", 0.153, 0.847, 0.7085], ["Se", "9b", 0.1675, 0.8325, 0.2026]], "relaxed_in": "r²SCAN", "starting_structure": "a guess, made by putting other elements into another crystal's structure, and relaxing or resizing it with learned potentials"}, "ground_state": {"method": "r²SCAN", "program": "dft", "energy_above_hull_meV_per_atom": 0}, "notes_on_the_results": {"notes": ["By their coarse meshes of k-points, the list's energies can be several meV off.", "The magnetic order is undecided, since the lowest states are too close to rank with confidence. One of them has a net moment of 9.0 μB per formula unit, and the values are for another. Spins are parallel out to 3.88 Å, and opposed in all of the Cr–Cr pairs at 6.35 Å and in none at 6.42 Å. The spins form alternating (001) layers, 6.0 Å apart.", "This is the lowest state found from ten collinear starts. The list's distances and energies, per Cr, are from rougher runs with fewer k-points, on the structure relaxed from parallel spins. With the full k-points, and relaxed only where that promised a gain, this state lies 0.4 meV per Cr below parallel spins. Relaxing this order promised next to no gain, so its structure is the one to which the parallel start relaxed. The gap depends on the order: in r²SCAN and on the same k-points, another state, with a net moment of 9.0 μB per formula unit, has a gap that is 0.47 eV narrower. The list leaves out further states, from +22 up.", "Without a U, the gap in r²SCAN of a compound with moments on an open d shell can be several times too narrow."]}}